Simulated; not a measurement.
{"material": "Pnma Sr₂Si(100) on Pnma SrIn₂O₄(001)", "family": "junctions of semiconductors and insulators", "design": {"substrate": "SrIn2O4", "film": "Sr2Si", "fit": 1}, "method": "One abrupt interface between two stoichiometric slabs in vacuum, at 0 K, with the film strained to the substrate. Indices are on the axes of each space group's standard setting. Each crystal was relaxed beforehand in r²SCAN+rVV10 in VASP. The learned potential PET-MAD ranked its faces and endings, and with D3 chose the arrangement, and but for magnetic metals and some other magnets set the film's thinning and inner displacements and each slab's far face, which DFT holds as they are. r²SCAN+rVV10 in our DFT code (PAW, 480 eV, dipole correction) relaxed up to 6 Å on each side of the interface, and the same atoms of each slab alone, for up to three pairs of endings. The values are those of the pair with the highest work of separation less the cost of its two cuts, which is the potential's less what the bare slabs gain in DFT. Band edges are those of the unstrained bulk crystals in HSE06, plus any spin–orbit shift from r²SCAN in VASP, lined up by the atoms' potentials in each slab's middle, and followed to the interface along any field there.", "check_against_measurements": {"summary": "The valence offsets were compared with published measurements on 103 pairs, whatever face was measured, and the conduction offsets on 40, many of them derived from measured gaps. They were 0.91 and 0.93 eV off (root mean square). Half of the valence offsets were within 0.38 eV, but 19 missed by over 1 eV, and the worst by 3.9 eV. Sorted afterwards, those with a face that is said to be made neutral by a partly filled plane, or with a warning of a field, did no better than predicting no change, and those with a gap of over 6 eV were about 1.2 eV off. The work and the dipole are unchecked. About a fifth of the library was added after this comparison: most of its magnets, ordered alloys and semimetals, every crystal of over 24 atoms, and those with Pr, Nd or a noble gas.", "properties": {"valence offset": {"bar": "missed, with a mean error in a change of 0.92 eV, against a bar of 0.35 and 1.76 for predicting no change", "least_change_taken_as_resolved": "0.95 eV"}, "conduction offset": {"bar": "missed, with a mean error in a change of 0.70 eV, against a bar of 0.35 and 1.42 for predicting no change", "least_change_taken_as_resolved": "0.95 eV"}}}, "warnings": ["Only those faces of SrIn₂O₄ that have small cells were tried, so it may have one of lower energy.", "Nothing tests how far the two crystals would react in time, or whether this interface could be grown. Other faces, endings or oxygen contents can give very different values."], "caution": "Some of these results are doubtful; see the notes after them.", "substrate": {"formula": "SrIn2O4", "space_group": "Pnma", "lattice_lengths_A": [9.829, 3.275, 11.516], "face": "(001)", "cells_in_the_ending": 1, "outer_planes_before_relaxing": "O, SrO at 0.7 Å, In₂ at 1.3 Å, O at 1.6 Å", "on_the_relaxed_bare_face": "each element's outermost atom lies at a depth of 0.0 Å for O, 0.7 Å for Sr and 1.0 Å for In", "hse06_gap_eV": 3.49, "r2scan_rvv10_gap_without_spin_orbit_coupling_eV": 2.58, "spin_orbit_coupling_included": true, "bare_ionisation_energy_eV": 6.8, "bare_electron_affinity_eV": 3.31}, "film": {"formula": "Sr2Si", "space_group": "Pnma", "lattice_lengths_A": [8.091, 5.12, 9.56], "face": "(100)", "cells_in_the_ending": 1, "outer_planes_before_relaxing": "Sr, Sr at 1.1 Å, Si₂ at 1.9 Å, Sr at 2.7 Å", "on_the_relaxed_bare_face": "each element's outermost atom lies at a depth of 0.0 Å for Sr and 1.3 Å for Si", "note": "The lattice lengths are the unstrained crystal's, and the bare levels the strained film's.", "hse06_gap_eV": 0.79, "r2scan_rvv10_gap_without_spin_orbit_coupling_eV": 0.59, "spin_orbit_coupling_included": true, "bare_ionisation_energy_eV": 2.37, "bare_electron_affinity_eV": 1.58}, "fit": "2 cells of Sr₂Si(100) on 3 of SrIn₂O₄(001), with [001] along [010], in 96.6 Å² and 240 atoms; the film is strained by +2.8% and −4.0% in the plane and +0.3% along its normal", "values": {"valence_offset_eV": 3.63, "conduction_offset_eV": 0.93, "work_of_separation_J_per_m2": 1.23, "shortest_distance_across_A": 2.29, "interface_dipole_eV": -0.81, "alignment": "a broken gap (type III), with the lower conduction edge in SrIn₂O₄ and the higher valence edge in Sr₂Si"}, "standard_errors": {"valence_offset_eV": 0.2, "conduction_offset_eV": 0.2, "interface_dipole_eV": 0.2}, "definitions": {"valence_offset_eV": "The film's valence edge less the substrate's.", "conduction_offset_eV": "The film's conduction edge less the substrate's.", "work_of_separation_J_per_m2": "The energy to part the interface into two relaxed slabs, with the film still strained.", "shortest_distance_across_A": "The shortest distance between an atom of the substrate and one of the film.", "interface_dipole_eV": "How far joining raises the film's levels against the substrate's, from where a common vacuum level puts them.", "standard_errors": "Rough allowances for tied endings, a field in a slab, charge in r²SCAN's bands or a semimetal's gap on the k-mesh. They aren't statistical, and leave out the method's own error."}, "search": ["the learned potential PET-MAD, with D3's dispersion, relaxed 32 placings, and has a work of separation of 1.26 J/m² for this one", "SrIn₂O₄ ends, before relaxing and in one cell of its face, in O, SrO at 0.7 Å, In₂ at 1.3 Å, O at 1.6 Å", "Sr₂Si ends, before relaxing and in one cell of its face, in Sr, Sr at 1.1 Å, Si₂ at 1.9 Å, Sr at 2.7 Å"], "other_endings": [], "bonding": "shortest distance across 2.29 Å (Sr–O, the film's atom first); contacts within 1.17 times their covalent radii and 0.7 Å of both atoms' shortest: Sr–O 7.2 per nm² at 2.29–2.59 Å, Si–In 1.0 per nm² at 2.88 Å, Sr–In 1.0 per nm² at 3.11 Å, Si–Sr 2.1 per nm² at 3.26–3.52 Å", "structure": {"cell_A": [[9.824, 0.0, 0.0], [0.0, 9.829, 0.0], [0.0, 0.0, 60.48]], "symbols": "O O Sr In In O O O O In In Sr O O O O Sr In In O O O O In In Sr O O O O Sr In In O O O O In In Sr O O O O Sr In In O O O O In In Sr O O O O Sr In In O O O O In In Sr O O O O Sr In In O O O O In In Sr O O O O Sr In In O O O O In In Sr O O O O Sr In In O O O O In In Sr O O O O Sr In In O O O O In In Sr O O O O Sr In In O O O O In In Sr O O O O Sr In In O O O O In In Sr O O O O Sr In In O O O O In In Sr O O Sr Sr Si Si Sr Sr Sr Sr Si Si Sr Sr Sr Sr Si Si Sr Sr Sr Sr Si Si Sr Sr Sr Sr Si Si Sr Sr Sr Sr Si Si Sr Sr Sr Sr Si Si Sr Sr Sr Sr Si Si Sr Sr Sr Sr Si Si Sr Sr Sr Sr Si Si Sr Sr Sr Sr Si Si Sr Sr Sr Sr Si Si Sr Sr", "substrate_atoms": 168, "positions_from_the_learned_potential_A": [[0.82, 9.71, 6.59], [2.46, 2.83, 7.2], [0.82, 7.48, 7.33], [0.82, 4.0, 7.7], [2.46, 0.72, 7.57], [2.45, 5.59, 7.79], [2.46, 8.48, 8.8], [0.82, 1.16, 9.19], [0.82, 4.18, 9.8], [0.82, 9.05, 10.17], [2.46, 5.62, 10.17], [2.46, 2.37, 10.64], [0.82, 6.92, 10.82], [2.46, 9.59, 11.46], [2.46, 4.69, 12.17], [0.82, 2.03, 12.74], [2.46, 7.31, 12.91], [2.46, 0.69, 13.39], [0.82, 4.12, 13.44], [0.82, 9.04, 13.81], [0.82, 6.11, 14.43], [2.46, 3.72, 14.91], [2.46, 0.79, 15.53], [2.46, 5.71, 15.89], [0.82, 9.14, 15.95], [0.82, 2.51, 16.43], [2.46, 7.8, 16.59], [0.82, 5.13, 17.17], [0.82, 0.22, 17.92], [2.46, 2.88, 18.5], [0.82, 7.43, 18.67], [0.82, 4.23, 19.15], [2.46, 0.8, 19.2], [2.46, 5.71, 19.57], [2.46, 8.64, 20.19], [0.82, 1.19, 20.67], [0.82, 4.12, 21.29], [0.82, 9.03, 21.65], [2.46, 5.6, 21.71], [2.46, 2.4, 22.18], [0.82, 6.95, 22.35], [2.46, 9.61, 22.93], [2.46, 4.71, 23.69], [0.83, 2.03, 24.35], [2.45, 7.33, 24.41], [2.46, 0.65, 24.95], [0.83, 4.14, 24.92], [0.82, 9.09, 25.5], [0.83, 6.09, 25.95], [2.5, 3.69, 26.38], [2.61, 0.73, 27.18], [2.44, 5.7, 27.42], [0.74, 9.19, 27.77], [0.85, 2.49, 27.68], [2.44, 7.78, 28.17], [0.86, 4.85, 28.68], [4.09, 9.71, 6.59], [5.73, 2.83, 7.2], [4.09, 7.48, 7.33], [4.09, 4.0, 7.7], [5.73, 0.72, 7.57], [5.73, 5.59, 7.79], [5.73, 8.48, 8.8], [4.09, 1.16, 9.19], [4.09, 4.18, 9.8], [4.09, 9.05, 10.17], [5.73, 5.62, 10.17], [5.73, 2.37, 10.64], [4.09, 6.92, 10.82], [5.73, 9.59, 11.46], [5.73, 4.69, 12.17], [4.09, 2.03, 12.74], [5.73, 7.31, 12.91], [5.73, 0.69, 13.39], [4.09, 4.12, 13.44], [4.09, 9.04, 13.81], [4.09, 6.11, 14.43], [5.73, 3.72, 14.91], [5.73, 0.79, 15.53], [5.73, 5.71, 15.89], [4.09, 9.14, 15.95], [4.09, 2.51, 16.43], [5.73, 7.8, 16.59], [4.09, 5.13, 17.17], [4.09, 0.22, 17.92], [5.73, 2.88, 18.5], [4.09, 7.43, 18.67], [4.09, 4.23, 19.15], [5.73, 0.8, 19.2], [5.73, 5.71, 19.57], [5.73, 8.64, 20.19], [4.09, 1.19, 20.67], [4.09, 4.12, 21.29], [4.09, 9.03, 21.65], [5.73, 5.6, 21.71], [5.73, 2.4, 22.18], [4.09, 6.95, 22.35], [5.73, 9.61, 22.93], [5.73, 4.69, 23.7], [4.09, 2.02, 24.33], [5.72, 7.29, 24.37], [5.71, 0.69, 24.89], [4.09, 4.13, 24.94], [4.12, 9.03, 25.32], [4.09, 6.12, 25.95], [5.75, 3.67, 26.44], [5.74, 0.69, 27.22], [5.72, 5.65, 27.42], [4.08, 8.93, 27.43], [4.13, 2.52, 27.88], [5.79, 7.76, 28.01], [4.06, 4.95, 28.6], [7.37, 9.71, 6.59], [9.0, 2.83, 7.2], [7.37, 7.48, 7.33], [7.37, 4.0, 7.7], [9.01, 0.72, 7.57], [9.0, 5.59, 7.79], [9.01, 8.48, 8.8], [7.37, 1.16, 9.19], [7.37, 4.18, 9.8], [7.37, 9.05, 10.17], [9.01, 5.62, 10.17], [9.01, 2.37, 10.64], [7.37, 6.92, 10.82], [9.01, 9.59, 11.46], [9.01, 4.69, 12.17], [7.37, 2.03, 12.74], [9.01, 7.31, 12.91], [9.01, 0.69, 13.39], [7.37, 4.12, 13.44], [7.37, 9.04, 13.81], [7.37, 6.11, 14.43], [9.01, 3.72, 14.91], [9.01, 0.79, 15.53], [9.01, 5.71, 15.89], [7.37, 9.14, 15.95], [7.37, 2.51, 16.43], [9.01, 7.8, 16.59], [7.37, 5.13, 17.17], [7.37, 0.22, 17.92], [9.01, 2.88, 18.5], [7.37, 7.43, 18.67], [7.37, 4.23, 19.15], [9.01, 0.8, 19.2], [9.01, 5.71, 19.57], [9.01, 8.64, 20.19], [7.37, 1.19, 20.67], [7.37, 4.12, 21.29], [7.37, 9.03, 21.65], [9.01, 5.6, 21.71], [9.01, 2.4, 22.18], [7.37, 6.95, 22.35], [9.01, 9.61, 22.93], [9.01, 4.71, 23.69], [7.36, 2.03, 24.32], [9.02, 7.32, 24.39], [9.02, 0.68, 24.89], [7.37, 4.13, 24.94], [7.34, 9.04, 25.19], [7.36, 6.1, 25.94], [8.98, 3.71, 26.41], [8.85, 0.78, 27.07], [9.05, 5.71, 27.38], [7.35, 9.01, 27.24], [7.36, 2.53, 27.88], [8.88, 7.79, 28.07], [7.47, 5.09, 28.72], [4.55, 5.95, 53.89], [0.61, 5.95, 53.42], [2.73, 8.41, 52.61], [7.59, 5.96, 52.19], [5.91, 8.41, 51.51], [9.65, 8.4, 50.55], [3.26, 5.95, 50.18], [7.19, 5.95, 49.02], [5.38, 8.41, 48.3], [0.47, 5.95, 48.26], [2.27, 8.42, 47.48], [8.16, 8.42, 46.41], [4.72, 5.97, 46.1], [0.79, 5.96, 45.02], [2.59, 8.43, 44.25], [7.5, 5.98, 44.2], [5.7, 8.42, 43.43], [9.63, 8.42, 42.35], [3.25, 5.96, 42.03], [7.18, 5.96, 40.96], [5.38, 8.41, 40.19], [0.47, 5.95, 40.14], [2.27, 8.42, 39.37], [8.16, 8.42, 38.29], [4.72, 5.97, 37.98], [0.79, 5.96, 36.9], [2.59, 8.43, 36.13], [7.5, 5.98, 36.08], [5.62, 8.57, 35.24], [9.57, 8.42, 34.27], [3.1, 6.12, 34.0], [6.94, 5.91, 33.04], [5.03, 8.28, 32.12], [0.38, 6.03, 32.42], [2.04, 8.14, 30.63], [7.24, 7.25, 29.94], [4.55, 1.04, 53.89], [0.61, 1.03, 53.42], [2.73, 3.49, 52.61], [7.59, 1.04, 52.19], [5.91, 3.5, 51.51], [9.65, 3.49, 50.55], [3.26, 1.04, 50.18], [7.19, 1.04, 49.02], [5.38, 3.5, 48.3], [0.47, 1.03, 48.26], [2.27, 3.5, 47.48], [8.16, 3.5, 46.41], [4.72, 1.05, 46.1], [0.79, 1.05, 45.02], [2.59, 3.52, 44.25], [7.5, 1.06, 44.2], [5.7, 3.51, 43.43], [9.63, 3.51, 42.35], [3.25, 1.04, 42.03], [7.18, 1.05, 40.96], [5.38, 3.5, 40.19], [0.47, 1.03, 40.14], [2.27, 3.5, 39.37], [8.16, 3.5, 38.29], [4.72, 1.05, 37.98], [0.79, 1.05, 36.9], [2.59, 3.52, 36.13], [7.5, 1.06, 36.08], [5.62, 3.34, 35.15], [9.54, 3.54, 34.31], [3.26, 1.14, 32.97], [7.16, 0.82, 32.09], [5.56, 3.33, 31.95], [0.46, 1.05, 30.53], [3.0, 4.58, 30.66], [9.08, 4.11, 30.42]], "relaxed_positions_A": [[0.82, 9.71, 6.59], [2.46, 2.83, 7.2], [0.82, 7.48, 7.33], [0.82, 4.0, 7.7], [2.46, 0.72, 7.57], [2.45, 5.59, 7.79], [2.46, 8.48, 8.8], [0.82, 1.16, 9.19], [0.82, 4.18, 9.8], [0.82, 9.05, 10.17], [2.46, 5.62, 10.17], [2.46, 2.37, 10.64], [0.82, 6.92, 10.82], [2.46, 9.59, 11.46], [2.46, 4.69, 12.17], [0.82, 2.03, 12.74], [2.46, 7.31, 12.91], [2.46, 0.69, 13.39], [0.82, 4.12, 13.44], [0.82, 9.04, 13.81], [0.82, 6.11, 14.43], [2.46, 3.72, 14.91], [2.46, 0.79, 15.53], [2.46, 5.71, 15.89], [0.82, 9.14, 15.95], [0.82, 2.51, 16.43], [2.46, 7.8, 16.59], [0.82, 5.13, 17.17], [0.82, 0.22, 17.92], [2.46, 2.88, 18.5], [0.82, 7.43, 18.67], [0.82, 4.23, 19.15], [2.46, 0.8, 19.2], [2.46, 5.71, 19.57], [2.46, 8.64, 20.19], [0.82, 1.19, 20.67], [0.82, 4.12, 21.29], [0.82, 9.03, 21.65], [2.46, 5.6, 21.71], [2.46, 2.4, 22.18], [0.82, 6.95, 22.35], [2.46, 9.61, 22.93], [2.48, 4.69, 23.65], [0.85, 2.03, 24.3], [2.46, 7.33, 24.42], [2.47, 0.66, 24.96], [0.84, 4.14, 24.88], [0.84, 9.08, 25.46], [0.87, 6.08, 25.9], [2.5, 3.68, 26.35], [2.6, 0.74, 27.2], [2.44, 5.7, 27.42], [0.73, 9.14, 27.69], [0.84, 2.47, 27.62], [2.45, 7.77, 28.2], [0.83, 4.82, 28.59], [4.09, 9.71, 6.59], [5.73, 2.83, 7.2], [4.09, 7.48, 7.33], [4.09, 4.0, 7.7], [5.73, 0.72, 7.57], [5.73, 5.59, 7.79], [5.73, 8.48, 8.8], [4.09, 1.16, 9.19], [4.09, 4.18, 9.8], [4.09, 9.05, 10.17], [5.73, 5.62, 10.17], [5.73, 2.37, 10.64], [4.09, 6.92, 10.82], [5.73, 9.59, 11.46], [5.73, 4.69, 12.17], [4.09, 2.03, 12.74], [5.73, 7.31, 12.91], [5.73, 0.69, 13.39], [4.09, 4.12, 13.44], [4.09, 9.04, 13.81], [4.09, 6.11, 14.43], [5.73, 3.72, 14.91], [5.73, 0.79, 15.53], [5.73, 5.71, 15.89], [4.09, 9.14, 15.95], [4.09, 2.51, 16.43], [5.73, 7.8, 16.59], [4.09, 5.13, 17.17], [4.09, 0.22, 17.92], [5.73, 2.88, 18.5], [4.09, 7.43, 18.67], [4.09, 4.23, 19.15], [5.73, 0.8, 19.2], [5.73, 5.71, 19.57], [5.73, 8.64, 20.19], [4.09, 1.19, 20.67], [4.09, 4.12, 21.29], [4.09, 9.03, 21.65], [5.73, 5.6, 21.71], [5.73, 2.4, 22.18], [4.09, 6.95, 22.35], [5.73, 9.61, 22.93], [5.72, 4.68, 23.66], [4.1, 2.01, 24.3], [5.73, 7.31, 24.41], [5.72, 0.69, 24.91], [4.11, 4.13, 24.95], [4.11, 9.03, 25.33], [4.09, 6.12, 25.94], [5.75, 3.69, 26.42], [5.7, 0.76, 27.18], [5.77, 5.69, 27.41], [4.11, 8.93, 27.46], [4.12, 2.56, 27.92], [5.83, 7.79, 27.98], [4.1, 4.96, 28.55], [7.37, 9.71, 6.59], [9.0, 2.83, 7.2], [7.37, 7.48, 7.33], [7.37, 4.0, 7.7], [9.01, 0.72, 7.57], [9.0, 5.59, 7.79], [9.01, 8.48, 8.8], [7.37, 1.16, 9.19], [7.37, 4.18, 9.8], [7.37, 9.05, 10.17], [9.01, 5.62, 10.17], [9.01, 2.37, 10.64], [7.37, 6.92, 10.82], [9.01, 9.59, 11.46], [9.01, 4.69, 12.17], [7.37, 2.03, 12.74], [9.01, 7.31, 12.91], [9.01, 0.69, 13.39], [7.37, 4.12, 13.44], [7.37, 9.04, 13.81], [7.37, 6.11, 14.43], [9.01, 3.72, 14.91], [9.01, 0.79, 15.53], [9.01, 5.71, 15.89], [7.37, 9.14, 15.95], [7.37, 2.51, 16.43], [9.01, 7.8, 16.59], [7.37, 5.13, 17.17], [7.37, 0.22, 17.92], [9.01, 2.88, 18.5], [7.37, 7.43, 18.67], [7.37, 4.23, 19.15], [9.01, 0.8, 19.2], [9.01, 5.71, 19.57], [9.01, 8.64, 20.19], [7.37, 1.19, 20.67], [7.37, 4.12, 21.29], [7.37, 9.03, 21.65], [9.01, 5.6, 21.71], [9.01, 2.4, 22.18], [7.37, 6.95, 22.35], [9.01, 9.61, 22.93], [9.02, 4.69, 23.65], [7.35, 2.03, 24.23], [9.01, 7.33, 24.46], [9.01, 0.69, 24.86], [7.37, 4.11, 24.9], [7.33, 9.05, 25.27], [7.35, 6.05, 25.88], [8.99, 3.71, 26.34], [8.88, 0.9, 26.93], [9.06, 5.67, 27.33], [7.4, 9.18, 27.38], [7.36, 2.57, 27.88], [8.91, 7.72, 27.84], [7.5, 5.11, 28.74], [4.56, 5.94, 53.99], [0.62, 5.94, 53.52], [2.74, 8.39, 52.72], [7.6, 5.94, 52.29], [5.91, 8.4, 51.62], [9.66, 8.39, 50.65], [3.27, 5.94, 50.29], [7.2, 5.94, 49.12], [5.39, 8.4, 48.41], [0.48, 5.93, 48.36], [2.28, 8.4, 47.59], [8.17, 8.4, 46.51], [4.73, 5.95, 46.2], [0.79, 5.95, 45.12], [2.6, 8.42, 44.35], [7.51, 5.96, 44.3], [5.71, 8.41, 43.53], [9.64, 8.41, 42.45], [3.26, 5.95, 42.14], [7.19, 5.95, 41.06], [5.39, 8.4, 40.29], [0.48, 5.93, 40.25], [2.28, 8.4, 39.47], [8.17, 8.4, 38.4], [4.73, 5.95, 38.08], [0.79, 5.95, 37.01], [2.6, 8.42, 36.24], [7.51, 5.96, 36.19], [5.62, 8.51, 35.31], [9.54, 8.39, 34.45], [3.04, 6.05, 34.11], [6.99, 5.92, 33.06], [4.88, 8.15, 32.11], [0.37, 6.06, 32.45], [1.87, 8.3, 30.66], [7.48, 7.39, 29.92], [4.56, 1.03, 53.99], [0.62, 1.02, 53.52], [2.74, 3.48, 52.72], [7.6, 1.03, 52.29], [5.91, 3.49, 51.62], [9.66, 3.48, 50.65], [3.27, 1.03, 50.29], [7.2, 1.02, 49.12], [5.39, 3.48, 48.41], [0.48, 1.02, 48.36], [2.28, 3.49, 47.59], [8.17, 3.49, 46.51], [4.73, 1.04, 46.2], [0.79, 1.04, 45.12], [2.6, 3.5, 44.35], [7.51, 1.05, 44.3], [5.71, 3.49, 43.53], [9.64, 3.49, 42.45], [3.26, 1.03, 42.14], [7.19, 1.04, 41.06], [5.39, 3.48, 40.29], [0.48, 1.02, 40.25], [2.28, 3.49, 39.47], [8.17, 3.49, 38.4], [4.73, 1.04, 38.08], [0.79, 1.04, 37.01], [2.6, 3.5, 36.24], [7.51, 1.05, 36.19], [5.67, 3.41, 35.33], [9.47, 3.57, 34.45], [3.32, 1.23, 33.47], [6.96, 0.73, 32.02], [5.5, 3.33, 32.21], [-0.43, 0.61, 29.98], [3.63, 5.24, 30.78], [9.21, 4.12, 30.4]], "largest_force_eV_per_A": 0.073}, "notes_on_the_results": {"warnings": ["The slab of SrIn₂O₄ carries a field, by which its levels are put 0.23 eV lower at the interface than in its middle. The values are less sure for that.", "In r²SCAN's narrower gaps the two crystals' bands overlap, so charge that passes between them may make the offsets too small.", "The joined cell has rearranged, moving an atom of Si in Sr₂Si by 2.4 Å, and another search could end elsewhere."]}, "run_times": ["structure search with the learned potential PET-MAD and D3 (240 atoms): 478 s on 16 vCPUs (AMD EPYC).", "r²SCAN+rVV10 potentials and edges of a bulk crystal in our DFT code, 2 runs (12 to 28 atoms): 6 to 10 s each on 16 vCPUs (AMD EPYC).", "HSE06 band edges of a bulk crystal in our DFT code (28 atoms): 8 s on 60 vCPUs (AMD EPYC).", "HSE06 band edges of a bulk crystal in our DFT code (12 atoms): 10 s on 16 vCPUs (AMD EPYC).", "r²SCAN+rVV10 relaxation of a slab in our DFT code, 3 runs (72 to 240 atoms): 61 to 953 s each on 16 vCPUs (AMD EPYC, Intel Xeon).", "r²SCAN+rVV10 single point of a slab in our DFT code, 3 runs (72 to 240 atoms): 40 to 435 s each on 16 vCPUs (Intel Xeon)."]}